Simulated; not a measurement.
{"formula": "AgTiF5", "space_group": "C2/c", "property": "phonon spectrum", "method": {"name": "harmonic phonons by finite displacements in r²SCAN", "program": "The DFT code for the forces and phonopy 4.13 for the interpolation, with our own scripts for the force constants and sums", "known_error": "In our tests of r²SCAN on insulators without moments, the highest optical frequency at Γ, without any longitudinal shift, was typically 1.3% from the measured one (91 crystals) and the entropy at 298 K 1.2% (62), with nine in ten within about 6 and 4%, but one soft polar mode was 30% too low."}, "notes": ["The force constants are from frozen waves at 6 distinct wavevectors, on a superlattice that is at least 11 Å across.", "The LO–TO splitting is from Born charges and ε∞ found by perturbation theory with r²SCAN.", "The optical frequencies at Γ are without the shift of the longitudinal modes.", "The sums over the modes are given whether or not the crystal survives to each temperature, and leave out anharmonicity and thermal expansion.", "An instability between the calculated wavevectors could be missed, as could a weak one to a uniform strain.", "The Debye temperature is that of a Debye spectrum with the same mean frequency, and can lie far from the usual one, which rests on the sound waves.", "Wavevectors q are in the reciprocal axes of the conventional cell.", "The remaining notes are on the crystal's structure and ground state.", "r²SCAN puts Cu's and Ag's filled d levels too high, so such a compound's gap is typically 1 to 2 eV too narrow, and can close."], "caution": "Some of these results are doubtful; see the notes after them.", "values": {"has_imaginary_modes": null, "highest_frequency_cm-1": 746, "optical_frequencies_at_gamma_cm-1": [44, 44, 52, 55, 61, 62, 85, 97, 102, 104, 110, 113, 139, 155, 165, 180, 181, 185, 194, 205, 246, 261, 274, 280, 281, 287, 293, 304, 439, 441, 467, 482, 514, 557, 574, 608, 614, 625, 635], "highest_longitudinal_frequency_at_gamma_cm-1": 746, "frequencies_at_zone_boundary_cm-1": {"q = (1, 0, 0)": [10, 18, 26, 35, 38, 47, 52, 63, 66, 92, 99, 105, 109, 111, 115, 141, 161, 170, 171, 182, 186, 194, 207, 249, 259, 267, 275, 291, 292, 293, 308, 441, 442, 467, 510, 541, 568, 576, 607, 623, 635, 664], "q = (0, 0, 1/2)": [21, 21, 37, 37, 51, 51, 67, 67, 85, 85, 102, 102, 116, 116, 130, 130, 156, 156, 190, 190, 228, 228, 236, 236, 277, 277, 282, 282, 296, 296, 343, 343, 476, 476, 507, 507, 601, 601, 622, 622, 634, 634], "q = (1/2, 1/2, 1/2)": [22, 38, 40, 42, 57, 59, 68, 72, 88, 90, 95, 107, 121, 123, 133, 140, 144, 150, 181, 187, 225, 225, 230, 239, 271, 275, 282, 287, 288, 295, 333, 343, 473, 475, 507, 510, 563, 564, 629, 629, 659, 678], "q = (1/2, 1/2, 0)": [22, 34, 42, 43, 59, 61, 76, 79, 86, 90, 92, 98, 108, 113, 116, 140, 144, 154, 160, 181, 182, 213, 219, 238, 252, 274, 277, 285, 287, 293, 301, 440, 442, 484, 497, 513, 544, 571, 609, 625, 638, 720], "q = (1, 0, 1/2)": [24, 24, 34, 34, 43, 43, 65, 65, 91, 91, 97, 97, 116, 116, 140, 140, 161, 161, 179, 179, 229, 229, 231, 231, 272, 272, 287, 287, 294, 294, 336, 336, 470, 470, 508, 508, 591, 591, 627, 627, 643, 643]}, "dispersion_cm-1": {"(ζ, 0, 0)": {"ζ = 0": [0, 0, 0, 44, 45, 52, 56, 61, 62, 97, 102, 104, 110, 113, 116, 139, 155, 166, 180, 181, 185, 194, 205, 245, 261, 274, 280, 285, 287, 293, 304, 439, 441, 467, 482, 514, 574, 608, 613, 625, 635, 691], "ζ = 1/2*": [27, 34, 36, 39, 44, 57, 61, 73, 86, 89, 92, 105, 107, 112, 115, 140, 155, 158, 169, 170, 183, 215, 218, 239, 263, 274, 275, 285, 290, 292, 309, 441, 442, 486, 490, 515, 545, 600, 618, 636, 644, 666], "ζ = 1": [10, 18, 26, 35, 38, 47, 52, 63, 66, 92, 99, 105, 109, 111, 115, 141, 161, 170, 171, 182, 186, 194, 207, 249, 259, 267, 275, 291, 292, 293, 308, 441, 442, 467, 510, 541, 568, 576, 607, 623, 635, 664]}, "(0, ζ, 0)": {"ζ = 0": [0, 0, 0, 44, 45, 52, 55, 61, 62, 85, 97, 102, 106, 110, 114, 139, 165, 171, 181, 182, 185, 194, 207, 246, 261, 274, 280, 281, 287, 293, 305, 441, 441, 467, 482, 514, 557, 574, 608, 614, 635, 746], "ζ = 1/2": [7, 14, 36, 37, 52, 55, 63, 77, 84, 86, 91, 97, 103, 113, 131, 141, 144, 163, 180, 181, 187, 194, 206, 246, 251, 272, 275, 287, 290, 293, 300, 441, 441, 467, 507, 511, 563, 574, 610, 624, 637, 713], "ζ = 1": [10, 18, 26, 35, 38, 47, 52, 63, 66, 92, 99, 105, 109, 111, 115, 141, 161, 170, 171, 182, 186, 194, 207, 249, 259, 267, 275, 291, 292, 293, 308, 441, 442, 467, 510, 541, 568, 576, 607, 623, 635, 664]}, "(0, 0, ζ)": {"ζ = 0": [0, 0, 0, 45, 46, 52, 59, 61, 62, 87, 102, 104, 110, 113, 118, 150, 155, 170, 180, 181, 194, 205, 245, 253, 274, 274, 280, 283, 287, 293, 304, 439, 467, 482, 495, 514, 574, 608, 608, 625, 635, 644], "ζ = 1/4*": [9, 26, 37, 38, 51, 53, 59, 61, 78, 80, 97, 102, 110, 115, 137, 149, 151, 156, 173, 198, 209, 213, 241, 247, 274, 278, 279, 286, 286, 300, 302, 406, 472, 479, 500, 512, 583, 606, 615, 624, 636, 639], "ζ = 1/2": [21, 21, 37, 37, 51, 51, 67, 67, 85, 85, 102, 102, 116, 116, 130, 130, 156, 156, 190, 190, 228, 228, 236, 236, 277, 277, 282, 282, 296, 296, 343, 343, 476, 476, 507, 507, 601, 601, 622, 622, 634, 634]}}, "density_of_states": {"bin_width_cm-1": 40, "percent_of_modes": [7, 13, 12, 9, 7, 7, 8, 10, 1, 1, 1, 4, 5, 1, 3, 7, 2, 1, 0]}, "mean_frequency_cm-1": 258, "mean_frequency_by_element_cm-1": {"Ag": 81, "Ti": 350, "F": 275}, "debye_temperature_of_the_mean_frequency_K": 496, "widest_gap_cm-1": 0, "zero_point_energy_meV_per_atom": 48.0, "vibrational_free_energy_meV_per_atom": {"50 K": 47, "100 K": 42, "200 K": 24, "298 K": -3, "600 K": -126, "1000 K": -345}, "vibrational_entropy_J_per_K_mol_atoms": {"50 K": 5.2, "100 K": 11.9, "200 K": 22.6, "298 K": 30.5, "600 K": 46.4, "1000 K": 58.7}, "isochoric_heat_capacity_J_per_K_mol_atoms": {"50 K": 7.0, "100 K": 12.4, "200 K": 18.3, "298 K": 21.1, "600 K": 23.8, "1000 K": 24.5}, "isochoric_specific_heat_at_298_K_J_per_g_K": 0.589, "mean_on_site_force_constant_N_per_m": {"Ag": 57, "Ti": 472, "F": 125}, "rms_displacement_along_one_axis_at_298_K_Å": null, "rms_displacement_along_one_axis_at_0_K_Å": null, "rms_displacement_by_axis_at_298_K_Å": null}, "structure": {"cell": {"a": 7.769, "b": 8.137, "c": 7.632, "beta": 118.66}, "sites": [["Ag", "4a", 0, 0, 0], ["Ti", "4b", 0, 0.5, 0], ["F", "4e", 0, 0.448, 0.25], ["F", "8f", 0.0355, 0.2823, 0.9668], ["F", "8f", 0.2299, 0.0298, 0.362]], "relaxed_in": "r²SCAN", "starting_structure": "a guess, made by putting other elements into another crystal's structure, and relaxing or resizing it with learned potentials"}, "ground_state": {"method": "r²SCAN", "program": "dft", "energy_above_hull_meV_per_atom": 3, "magnetic_order": "none"}, "notes_on_the_results": {"notes": ["No mode is imaginary at the wavevectors that were calculated. Between them the interpolation dips to 11i cm⁻¹ in a few modes, which is probably its own error. Calculated directly at q = (0, 1/2, 0), where it gave 11i, the lowest mode is 7 cm⁻¹.", "The mode of 10 cm⁻¹ at the zone-boundary point q = (1, 0, 0) is within the calculation's noise of zero, and so might be imaginary.", "The zone's boundary is listed only where a wave doubles the cell. The softest mode there has 53% of its kinetic energy on Ag, 28% on F and 18% on Ti. Ag moves furthest.", "The spectrum has no gap wider than 6 cm⁻¹.", "The displacements are unsettled and may be far off, and the sums at 50 to 200 K are less sure than the rest, since they rest on the longest waves, which the interpolation makes too soft.", "The dispersion's lines are in the reciprocal axes of the conventional cell, and run from Γ up to the wave that doubles the primitive cell. A point with * is interpolated, which is least sure for the lowest branches, and can make a real mode imaginary. At ζ = 0 the longitudinal modes have their shift for that direction. Here the interpolation may well make the lowest modes too soft."]}, "run_times": {"this_property": ["r²SCAN single point, 2 runs (14 atoms, 128 k-points): 23 to 24 s each on 4 vCPUs (AMD EPYC).", "r²SCAN single point, 117 runs: from 12 s (14 atoms, 128 k-points) to 85 s (56 atoms, 32 k-points) on 16 vCPUs, summing to 65 min.", "r²SCAN DFPT permittivity and Born charges with their ground state (14 atoms, 64 k-points, further k-points of its own for the field's response): 22 s on 16 vCPUs (AMD EPYC).", "phonopy, phonon spectrum and thermal properties from given force constants (14 atoms): 4 s on 4 vCPUs (AMD EPYC).", "phonopy, phonon density of states from given force constants (14 atoms): 3 s on 4 vCPUs (AMD EPYC).", "phonopy, phonon dispersion from given force constants (14 atoms): 3 s on 4 vCPUs (AMD EPYC).", "Together these used 18 vCPU-hours."]}}